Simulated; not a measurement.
{"property": "segregation of a dopant, solute or vacancy to a planar fault", "host": "ZnTe", "host_structure": "zinc-blende", "fault": "intrinsic stacking fault on (1 1 1)", "guest": "Na on a site of Zn, at a charge of −1", "series": ["Guests on sites of Zn at the intrinsic stacking fault on (1 1 1) in zinc-blende ZnTe"], "definition": "A segregation energy is that of the cell with the guest at a site, less that with it at the reference, 13.7 Å from the fault's middle. A negative one means that the fault binds the guest. The cell has a uniform background of opposite charge, and no free carriers. The record is for this charge alone, which needn't be the stable one. The fault is polar: in r²SCAN an electron's potential energy steps by −0.018 eV across it, as the height rises towards the cation face. So a negative guest lies 0.018 eV higher anywhere below the fault, until free carriers screen the step. Its energies are shifted to count from the crystal on the other side, with the repeated cell's own field taken out. Every method takes r²SCAN's step, so they agree more than they otherwise would.", "method": "r²SCAN, with plane waves and PAW, in a fixed periodic cell of 192 sites, in which the faults lie 28 Å apart and the guest 15.0 Å from its images. The learned potential PET-MAD, which knows no charge, relaxed 20 starts, with the guest or its neighbours pushed off each site. r²SCAN relaxed every atom, from each ideal site, shaken and without symmetry. The plane waves faded out smoothly about a cutoff of 360 eV, with Gaussian smearing of 0.01 eV, and energies are taken to zero width. The k-mesh was 2×2×1, shifted off Γ. The DFT code's search for lower electronic states ran on each final structure, and included magnetic ones. HSE06 and PBEsol repeated the main sites as single points on r²SCAN's structures, at 300 and 300 eV. The structures were scaled by 0.992 for PBEsol, which brings the pure host to that functional's own volume. There is no spin–orbit coupling, and no vibration or temperature. Neighbours are listed out to 3.23 Å, or to 1.22 times the nearest one's distance if that is more.", "known_errors": "No segregation energy has been checked against a measurement. Wider or longer cells moved ten guests' energies by 0.003 eV (3%) on average, and at most by 0.019. A search with about three times the starts, and harder shakes, changed one of 32 cases drawn at random by over 0.01 eV: an interstitial H, by 0.08. None of those guests had a lone pair.", "segregation_energy_on_the_site_nearest_the_fault's_middle_eV": {"r2SCAN": -0.047, "HSE06": -0.04, "PBEsol": -0.046}, "agreement": "The methods agree on the sign. They span 0.007, or 16% of their mean size.", "sites": [{"height_ang": 0.45, "segregation_energy_eV": {"r2SCAN": -0.047, "HSE06": -0.04, "PBEsol": -0.046}, "r2SCAN": {"without_the_guest": {"stacking": "hexagonal", "neighbours_ang": "4 Te at 2.652", "bader_charge_e": 0.61}, "neighbours_ang": "3 Te at 2.875, 1 Te at 2.880", "move_off_the_site_ang": 0.01, "bader_charge_e": 0.81, "gap_on_a_mesh_that_misses_the_band_edges_eV": 2.31}}, {"height_ang": -3.1, "segregation_energy_eV": {"r2SCAN": -0.007, "HSE06": -0.006, "PBEsol": -0.006}, "r2SCAN": {"without_the_guest": {"stacking": "hexagonal", "neighbours_ang": "3 Te at 2.649, 1 Te at 2.656", "bader_charge_e": 0.61}, "neighbours_ang": "4 Te at 2.865", "move_off_the_site_ang": 0.02, "bader_charge_e": 0.8, "gap_on_a_mesh_that_misses_the_band_edges_eV": 2.33}}, {"height_ang": 3.99, "segregation_energy_eV": {"r2SCAN": -0.026}, "r2SCAN": {"without_the_guest": {"stacking": "cubic", "neighbours_ang": "4 Te at 2.648", "bader_charge_e": 0.61}, "neighbours_ang": "3 Te at 2.871, 1 Te at 2.879", "move_off_the_site_ang": 0.03, "bader_charge_e": 0.81, "gap_on_a_mesh_that_misses_the_band_edges_eV": 2.32}}, {"height_ang": 11.05, "segregation_energy_eV": {"r2SCAN": -0.001}, "r2SCAN": {"without_the_guest": {"stacking": "cubic", "neighbours_ang": "4 Te at 2.648", "bader_charge_e": 0.61}, "neighbours_ang": "4 Te at 2.864", "move_off_the_site_ang": 0.03, "bader_charge_e": 0.8, "gap_on_a_mesh_that_misses_the_band_edges_eV": 2.36}}, {"height_ang": -13.7, "role": "the reference", "stands_at_eV": 0.018, "r2SCAN": {"without_the_guest": {"stacking": "cubic", "neighbours_ang": "4 Te at 2.648", "bader_charge_e": 0.61}, "neighbours_ang": "4 Te at 2.863", "move_off_the_site_ang": 0.03, "bader_charge_e": 0.8, "gap_on_a_mesh_that_misses_the_band_edges_eV": 2.35}}], "clean_fault_r2SCAN": {"energy_mJ_per_m2": 22.3, "expansion_along_the_normal_ang": 0.034, "volume_for_each_site_ang3": 28.61}, "perfect_crystal_r2SCAN": {"space_group": "F-43m (216)", "unstrained_cell_to_which_the_indices_refer": {"a_ang": 6.114, "b_ang": 6.114, "c_ang": 6.114, "alpha": 90.0, "beta": 90.0, "gamma": 90.0}, "bulk_modulus_at_fixed_shape_and_sites_GPa": 50, "unstrained_gap_eV": 1.8}, "structures_r2SCAN": {"about": "The atoms are those nearest the guest, in Å from it, with z along the fault's normal.", "cell_ang": [[12.97, -7.488, 0.0], [0.0, 14.977, 0.0], [0.0, 0.0, 28.275]], "at_a_height_of_0.45_ang": ["Na 0.000 0.000 0.000", "Te -2.345 -1.354 -0.965", "Te 0.001 2.709 -0.965", "Te 2.346 -1.353 -0.965", "Te 0.001 0.001 2.880", "Zn 2.213 -3.762 -0.015", "Zn -2.152 3.798 -0.015", "Zn 2.153 3.799 -0.015", "Zn 4.366 -0.035 -0.015", "Zn -2.213 -3.763 -0.015", "Zn -4.366 -0.035 -0.015", "Zn 0.000 2.545 -3.558", "Zn 2.205 -1.272 -3.558", "Zn -2.205 -1.272 -3.558", "Zn -2.159 -1.246 3.601", "Zn 2.160 -1.246 3.601", "Zn 0.001 2.494 3.601", "Te 0.000 0.000 -4.391"], "at_the_reference": ["Na 0.000 0.000 0.000", "Te 0.000 0.000 2.861", "Te 2.327 1.343 -0.992", "Te 0.000 -2.686 -0.992", "Te -2.327 1.343 -0.992", "Zn 2.164 -1.249 3.558", "Zn -2.164 -1.250 3.558", "Zn 0.000 2.499 3.558", "Zn 2.209 3.758 -0.057", "Zn 4.359 0.033 -0.057", "Zn -2.151 -3.792 -0.057", "Zn 2.150 -3.792 -0.056", "Zn -4.359 0.033 -0.057", "Zn -2.209 3.758 -0.056", "Zn 2.209 1.276 -3.580", "Zn 0.000 -2.551 -3.580", "Zn -2.209 1.276 -3.580"]}, "run_times": ["r²SCAN relaxation of the perfect crystal, in the DFT code (2 atoms): 9 s on 8 vCPUs (AMD EPYC).", "r²SCAN relaxation of a fault, with single points of it and of the perfect crystal, in the DFT code, 2 runs (16 to 28 atoms): 59 to 115 s each on 16 vCPUs (AMD EPYC).", "a search of a guest's sites and forms on the learned potential PET-MAD (192 atoms): 111 s on 16 vCPUs (AMD EPYC).", "r²SCAN runs of the wide cell without a guest, in the DFT code, 2 runs (192 atoms): 103 to 347 s each on 16 vCPUs (Intel Xeon).", "r²SCAN relaxation and single point of a guest at one site, in the DFT code, 5 runs (192 atoms): 519 to 1,040 s each on 16 vCPUs (AMD EPYC, Intel Xeon).", "HSE06 single points on r²SCAN's structures, in the DFT code (192 atoms): 79 s on one H100.", "PBEsol search for the perfect crystal's volume, in the DFT code (2 atoms): 5 s on 8 vCPUs (AMD EPYC).", "PBEsol single points on r²SCAN's structures, in the DFT code, 3 runs (192 atoms): 177 to 269 s each on 16 vCPUs (AMD EPYC, AMD EPYC 9755)."]}